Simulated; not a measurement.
{"material": "Pmmn Ag₃Sn(100) on F-43m BN(110)", "family": "metals on semiconductors and insulators", "design": {"substrate": "BN F-43m", "film": "Ag3Sn", "fit": 1}, "method": "One abrupt interface between two stoichiometric slabs in vacuum, at 0 K, with the film strained to the substrate. Indices are on the axes of each space group's standard setting. Each crystal was relaxed beforehand in r²SCAN+rVV10 in VASP. The learned potential PET-MAD ranked its faces and endings, and with D3 chose the arrangement, and but for magnetic metals and some other magnets set the film's thinning and inner displacements and each slab's far face, which DFT holds as they are. r²SCAN+rVV10 in our DFT code (PAW, 480 eV, dipole correction) relaxed up to 6 Å on each side of the interface, and the same atoms of each slab alone, for up to three pairs of endings. The values are those of the pair with the highest work of separation less the cost of its two cuts, which is the potential's less what the bare slabs gain in DFT. Band edges are those of the unstrained bulk crystals in HSE06, plus any spin–orbit shift from r²SCAN in VASP, lined up by the atoms' potentials in each slab's middle, and followed to the interface along any field there.", "check_against_measurements": {"summary": "The barriers were compared with published measurements on 249 pairs, whatever face was measured and with a pair's two barriers related by its measured gap, and were 0.45 eV off for electrons and 0.53 for holes (root mean square), with the largest misses on wide gaps. Their differences between two substrates under one metal beat predicting none, though for electrons only narrowly without the gaps of over 5 eV, but those between two metals on one substrate didn't: they were 0.44 eV off against 0.38, though 70% of those measured at 0.2 eV or more had the right sign. The works were compared with those of 62 pairs, mostly from liquid drops on ceramics or glass and then raised by 28% (the median by which the solid metals' calculated surface energies exceed their liquids' measured surface tensions), and were 0.76 J/m² too high on average, most of all on nitrides, SiC and diamond, and their differences were worse than predicting none (1.04 against 0.54 J/m²). The dipole is unchecked. Where two metals' barriers were calculated to differ by 0.65 eV or more, the measured difference was typically a third of that, so a ranking of metals is the calculation's, and may not hold in real contacts. The 25 electron barriers that were calculated at 0.6 eV or less, with 1.5 eV or more for holes, were 0.5 eV too low on average. About a fifth of the library was added after this comparison: most of its magnets, ordered alloys and semimetals, every crystal of over 24 atoms, and those with Pr, Nd or a noble gas. Eleven electron barriers with those metals, seven of them Cr's, were then 0.77 eV off, or 0.43 without Cr on BN, which was 2.2 eV too low. Three more were stopped unfinished.", "properties": {"electron barrier": {"bar": "missed, with an error in a change of substrate of 0.63 eV, against a bar of 0.40 and 1.31 for predicting no change", "least_change_taken_as_resolved": "0.65 eV"}, "hole barrier": {"bar": "missed, with an error in a change of substrate of 0.80 eV, against a bar of 0.40 and 1.71 for predicting no change", "least_change_taken_as_resolved": "0.8 eV"}}, "failed": {"a barrier's change between two metals on one substrate": "an error of 0.44 eV, against a bar of 0.40 and 0.38 for predicting no change", "work of separation": "an error in a change of 1.04 J/m², against a bar of 0.45 and 0.54 for predicting no change"}}, "warnings": ["Nothing tests how far the two crystals would react in time, or whether this interface could be grown. Other faces, endings or oxygen contents can give very different values."], "caution": "Some of these results are doubtful; see the notes after them.", "substrate": {"formula": "BN", "space_group": "F-43m", "lattice_lengths_A": [3.611, 3.611, 3.611], "face": "(110)", "cells_in_the_ending": 1, "outer_planes_before_relaxing": "BN, BN at 1.3 Å, BN at 2.6 Å", "on_the_relaxed_bare_face": "each element's outermost atom lies at a depth of 0.0 Å for N and 0.2 Å for B", "hse06_gap_eV": 5.79, "r2scan_rvv10_gap_without_spin_orbit_coupling_eV": 4.96, "spin_orbit_coupling_included": false, "bare_ionisation_energy_eV": 7.95, "bare_electron_affinity_eV": 2.16}, "film": {"formula": "Ag3Sn", "space_group": "Pmmn", "lattice_lengths_A": [4.764, 6.022, 5.165], "face": "(100)", "cells_in_the_ending": 1, "outer_planes_before_relaxing": "Ag₃Sn, Ag₃Sn at 2.4 Å", "on_the_relaxed_bare_face": "each element's outermost atom lies at a depth of 0.0 Å for Sn and 0.1 Å for Ag", "note": "The lattice lengths are the unstrained crystal's, and the bare levels the strained film's.", "bare_work_function_eV": 4.57}, "fit": "3 cells of Ag₃Sn(100) on 10 of BN(110), with [001] along [1-10], in 92.2 Å² and 280 atoms; the film is strained by −0.1% and −1.1% in the plane and +0.9% along its normal", "values": {"electron_barrier_eV": 2.04, "hole_barrier_eV": 3.75, "work_of_separation_J_per_m2": 0.45, "shortest_distance_across_A": 2.89, "interface_dipole_eV": 0.38}, "standard_errors": {}, "definitions": {"electron_barrier_eV": "The substrate's conduction edge less the Fermi level.", "hole_barrier_eV": "The Fermi level less the substrate's valence edge.", "work_of_separation_J_per_m2": "The energy to part the interface into two relaxed slabs, with the film still strained.", "shortest_distance_across_A": "The shortest distance between an atom of the substrate and one of the film.", "interface_dipole_eV": "How far joining raises the film's levels against the substrate's, from where a common vacuum level puts them."}, "search": ["the learned potential PET-MAD, with D3's dispersion, relaxed 32 placings, and has a work of separation of 0.72 J/m² for this one", "BN ends, before relaxing and in one cell of its face, in BN, BN at 1.3 Å, BN at 2.6 Å", "Ag₃Sn ends, before relaxing and in one cell of its face, in Ag₃Sn, Ag₃Sn at 2.4 Å"], "other_endings": [], "bonding": "shortest distance across 2.89 Å (Sn–N, the film's atom first); contacts within 1.17 times their covalent radii and 0.7 Å of both atoms' shortest: none", "structure": {"cell_A": [[5.106, 0.0, 0.0], [0.0, 18.053, 0.0], [0.0, 0.0, 38.4]], "symbols": "B N B N B N B N B N B N B N B N B N B N B N B N B N B N B N B N B N B N B N B N B N B N B N B N B N B N B N B N B N B N B N B N B N B N B N B N B N B N B N B N B N B N B N B N B N B N B N B N B N B N B N B N B N B N B N B N B N B N B N B N B N B N B N B N B N B N B N B N B N B N B N B N B N B N B N B N B N B N B N B N B N B N B N B N B N B N B N B N B N B N B N B N B N B N B N B N B N B N B N B N B N B N B N B N B N B N B N B N B N B N Ag Ag Ag Sn Ag Ag Ag Sn Ag Ag Ag Sn Ag Ag Ag Sn Ag Ag Ag Sn Ag Ag Ag Sn Ag Ag Ag Sn Ag Ag Ag Sn Ag Ag Ag Sn Ag Ag Ag Sn Ag Ag Ag Sn Ag Ag Ag Sn Ag Ag Ag Sn Ag Ag Ag Sn Ag Ag Ag Sn", "substrate_atoms": 220, "positions_from_the_learned_potential_A": [[5.11, 3.42, 6.83], [1.28, 2.76, 6.61], [1.28, 1.8, 7.83], [5.11, 0.92, 7.85], [0.0, 18.05, 9.17], [1.28, 2.71, 9.15], [1.28, 1.81, 10.42], [0.0, 0.9, 10.42], [0.0, 3.61, 11.7], [1.28, 2.71, 11.7], [1.28, 1.81, 12.98], [0.0, 0.9, 12.98], [0.0, 0.0, 14.25], [1.28, 2.71, 14.25], [1.28, 1.81, 15.53], [0.0, 0.9, 15.53], [5.1, 0.0, 16.77], [1.28, 2.71, 16.81], [1.27, 1.81, 18.11], [5.1, 0.93, 18.12], [5.11, 17.88, 19.13], [1.27, 2.8, 19.36], [5.11, 7.03, 6.83], [1.28, 6.38, 6.61], [1.28, 5.41, 7.83], [5.11, 4.53, 7.85], [0.0, 3.61, 9.17], [1.28, 6.32, 9.15], [1.28, 5.42, 10.42], [0.0, 4.51, 10.42], [0.0, 7.22, 11.7], [1.28, 6.32, 11.7], [1.28, 5.42, 12.98], [0.0, 4.51, 12.98], [0.0, 3.61, 14.25], [1.28, 6.32, 14.25], [1.28, 5.42, 15.53], [0.0, 4.51, 15.53], [5.11, 3.61, 16.77], [1.28, 6.33, 16.81], [1.28, 5.41, 18.09], [5.1, 4.55, 18.11], [5.1, 3.45, 19.13], [1.28, 6.4, 19.35], [5.11, 10.64, 6.83], [1.28, 9.99, 6.61], [1.28, 9.02, 7.83], [5.11, 8.14, 7.85], [0.0, 7.22, 9.17], [1.28, 9.93, 9.15], [1.28, 9.03, 10.42], [0.0, 8.12, 10.42], [0.0, 10.83, 11.7], [1.28, 9.93, 11.7], [1.28, 9.03, 12.98], [0.0, 8.12, 12.98], [0.0, 7.22, 14.25], [1.28, 9.93, 14.25], [1.28, 9.03, 15.53], [0.0, 8.12, 15.53], [5.1, 7.22, 16.77], [1.27, 9.94, 16.81], [1.27, 9.04, 18.1], [5.11, 8.16, 18.11], [5.1, 7.06, 19.11], [1.27, 9.98, 19.37], [5.11, 14.25, 6.83], [1.28, 13.6, 6.61], [1.28, 12.63, 7.83], [5.11, 11.76, 7.85], [0.0, 10.83, 9.17], [1.28, 13.54, 9.15], [1.28, 12.64, 10.42], [0.0, 11.73, 10.42], [0.0, 14.44, 11.7], [1.28, 13.54, 11.7], [1.28, 12.64, 12.98], [0.0, 11.73, 12.98], [0.0, 10.83, 14.25], [1.28, 13.54, 14.25], [1.28, 12.64, 15.53], [0.0, 11.73, 15.53], [5.11, 10.83, 16.77], [1.28, 13.54, 16.8], [1.28, 12.65, 18.09], [0.0, 11.76, 18.12], [0.0, 10.67, 19.14], [1.27, 13.62, 19.34], [5.11, 17.86, 6.83], [1.28, 17.21, 6.61], [1.28, 16.24, 7.83], [5.11, 15.37, 7.85], [0.0, 14.44, 9.17], [1.28, 17.15, 9.15], [1.28, 16.25, 10.42], [0.0, 15.34, 10.42], [0.0, 18.05, 11.7], [1.28, 17.15, 11.7], [1.28, 16.25, 12.98], [0.0, 15.34, 12.98], [0.0, 14.44, 14.25], [1.28, 17.15, 14.25], [1.28, 16.25, 15.53], [0.0, 15.34, 15.53], [5.11, 14.44, 16.77], [1.28, 17.16, 16.8], [1.28, 16.25, 18.09], [5.1, 15.38, 18.1], [5.1, 14.29, 19.12], [1.27, 17.2, 19.33], [2.55, 3.42, 6.83], [3.83, 2.76, 6.61], [3.83, 1.8, 7.83], [2.55, 0.92, 7.85], [2.55, 18.05, 9.17], [3.83, 2.71, 9.15], [3.83, 1.81, 10.42], [2.55, 0.9, 10.42], [2.55, 3.61, 11.7], [3.83, 2.71, 11.7], [3.83, 1.81, 12.98], [2.55, 0.9, 12.98], [2.55, 0.0, 14.25], [3.83, 2.71, 14.25], [3.83, 1.81, 15.53], [2.55, 0.9, 15.53], [2.55, 0.0, 16.77], [3.83, 2.71, 16.81], [3.83, 1.8, 18.1], [2.55, 0.93, 18.12], [2.55, 17.88, 19.13], [3.83, 2.78, 19.37], [2.55, 7.03, 6.83], [3.83, 6.38, 6.61], [3.83, 5.41, 7.83], [2.55, 4.53, 7.85], [2.55, 3.61, 9.17], [3.83, 6.32, 9.15], [3.83, 5.42, 10.42], [2.55, 4.51, 10.42], [2.55, 7.22, 11.7], [3.83, 6.32, 11.7], [3.83, 5.42, 12.98], [2.55, 4.51, 12.98], [2.55, 3.61, 14.25], [3.83, 6.32, 14.25], [3.83, 5.42, 15.53], [2.55, 4.51, 15.53], [2.55, 3.6, 16.77], [3.83, 6.33, 16.8], [3.83, 5.42, 18.09], [2.56, 4.54, 18.11], [2.55, 3.45, 19.13], [3.83, 6.39, 19.34], [2.55, 10.64, 6.83], [3.83, 9.99, 6.61], [3.83, 9.02, 7.83], [2.55, 8.14, 7.85], [2.55, 7.22, 9.17], [3.83, 9.93, 9.15], [3.83, 9.03, 10.42], [2.55, 8.12, 10.42], [2.55, 10.83, 11.7], [3.83, 9.93, 11.7], [3.83, 9.03, 12.98], [2.55, 8.12, 12.98], [2.55, 7.22, 14.25], [3.83, 9.93, 14.25], [3.83, 9.03, 15.53], [2.55, 8.12, 15.53], [2.55, 7.23, 16.77], [3.83, 9.94, 16.81], [3.83, 9.04, 18.09], [2.55, 8.16, 18.11], [2.56, 7.07, 19.12], [3.82, 10.01, 19.36], [2.55, 14.25, 6.83], [3.83, 13.6, 6.61], [3.83, 12.63, 7.83], [2.55, 11.76, 7.85], [2.55, 10.83, 9.17], [3.83, 13.54, 9.15], [3.83, 12.64, 10.42], [2.55, 11.73, 10.42], [2.55, 14.44, 11.7], [3.83, 13.54, 11.7], [3.83, 12.64, 12.98], [2.55, 11.73, 12.98], [2.55, 10.83, 14.25], [3.83, 13.54, 14.25], [3.83, 12.64, 15.53], [2.55, 11.73, 15.53], [2.55, 10.83, 16.77], [3.83, 13.54, 16.81], [3.83, 12.64, 18.1], [2.55, 11.77, 18.12], [2.55, 10.67, 19.14], [3.83, 13.62, 19.37], [2.55, 17.86, 6.83], [3.83, 17.21, 6.61], [3.83, 16.24, 7.83], [2.55, 15.37, 7.85], [2.55, 14.44, 9.17], [3.83, 17.15, 9.15], [3.83, 16.25, 10.42], [2.55, 15.34, 10.42], [2.55, 18.05, 11.7], [3.83, 17.15, 11.7], [3.83, 16.25, 12.98], [2.55, 15.34, 12.98], [2.55, 14.44, 14.25], [3.83, 17.15, 14.25], [3.83, 16.25, 15.53], [2.55, 15.34, 15.53], [2.56, 14.44, 16.77], [3.82, 17.16, 16.8], [3.83, 16.25, 18.1], [2.55, 15.37, 18.11], [2.55, 14.29, 19.13], [3.83, 17.21, 19.37], [1.34, 9.28, 31.55], [3.86, 7.76, 31.54], [3.86, 10.81, 31.53], [1.34, 12.29, 31.79], [4.71, 12.29, 29.17], [2.13, 7.73, 29.18], [2.13, 10.83, 29.18], [4.66, 9.28, 29.16], [1.33, 9.28, 26.75], [3.83, 7.78, 26.75], [3.84, 10.78, 26.76], [1.31, 12.29, 26.75], [4.66, 12.28, 24.36], [2.13, 7.76, 24.36], [2.12, 10.76, 24.35], [4.69, 9.29, 24.29], [1.29, 9.19, 21.85], [3.81, 7.72, 22.01], [3.81, 10.75, 21.94], [1.3, 12.3, 21.9], [1.34, 3.26, 31.55], [3.86, 1.74, 31.54], [3.86, 4.79, 31.53], [1.34, 6.27, 31.79], [4.71, 6.27, 29.17], [2.13, 1.71, 29.18], [2.13, 4.81, 29.18], [4.66, 3.26, 29.16], [1.33, 3.26, 26.75], [3.83, 1.76, 26.75], [3.84, 4.76, 26.76], [1.31, 6.27, 26.75], [4.66, 6.26, 24.4], [2.14, 1.78, 24.38], [2.14, 4.79, 24.38], [4.68, 3.26, 24.28], [1.32, 3.28, 21.94], [3.84, 1.78, 21.83], [3.82, 4.81, 21.94], [1.27, 6.21, 21.82], [1.34, 15.3, 31.55], [3.86, 13.77, 31.54], [3.86, 16.83, 31.53], [1.34, 0.26, 31.79], [4.71, 0.26, 29.17], [2.13, 13.75, 29.18], [2.13, 16.85, 29.18], [4.66, 15.3, 29.16], [1.33, 15.3, 26.75], [3.83, 13.8, 26.75], [3.84, 16.8, 26.76], [1.31, 0.25, 26.75], [4.63, 0.26, 24.35], [2.12, 13.75, 24.36], [2.12, 16.82, 24.39], [4.63, 15.3, 24.29], [1.34, 15.33, 22.02], [3.85, 13.75, 21.93], [3.86, 16.79, 21.88], [1.33, 0.29, 22.05]], "relaxed_positions_A": [[5.11, 3.42, 6.83], [1.28, 2.76, 6.61], [1.28, 1.8, 7.83], [5.11, 0.92, 7.85], [0.0, 18.05, 9.17], [1.28, 2.71, 9.15], [1.28, 1.81, 10.42], [0.0, 0.9, 10.42], [0.0, 3.61, 11.7], [1.28, 2.71, 11.7], [1.28, 1.81, 12.98], [0.0, 0.9, 12.98], [0.0, 0.0, 14.25], [1.28, 2.71, 14.25], [1.28, 1.81, 15.53], [0.0, 0.9, 15.53], [5.11, -0.0, 16.79], [1.27, 2.7, 16.8], [1.27, 1.79, 18.14], [5.1, 0.92, 18.11], [5.11, 17.87, 19.15], [1.27, 2.77, 19.35], [5.11, 7.03, 6.83], [1.28, 6.38, 6.61], [1.28, 5.41, 7.83], [5.11, 4.53, 7.85], [0.0, 3.61, 9.17], [1.28, 6.32, 9.15], [1.28, 5.42, 10.42], [0.0, 4.51, 10.42], [0.0, 7.22, 11.7], [1.28, 6.32, 11.7], [1.28, 5.42, 12.98], [0.0, 4.51, 12.98], [0.0, 3.61, 14.25], [1.28, 6.32, 14.25], [1.28, 5.42, 15.53], [0.0, 4.51, 15.53], [5.11, 3.6, 16.79], [1.28, 6.32, 16.8], [1.28, 5.4, 18.12], [5.1, 4.53, 18.11], [5.1, 3.44, 19.15], [1.27, 6.38, 19.33], [5.11, 10.64, 6.83], [1.28, 9.99, 6.61], [1.28, 9.02, 7.83], [5.11, 8.14, 7.85], [0.0, 7.22, 9.17], [1.28, 9.93, 9.15], [1.28, 9.03, 10.42], [0.0, 8.12, 10.42], [0.0, 10.83, 11.7], [1.28, 9.93, 11.7], [1.28, 9.03, 12.98], [0.0, 8.12, 12.98], [0.0, 7.22, 14.25], [1.28, 9.93, 14.25], [1.28, 9.03, 15.53], [0.0, 8.12, 15.53], [5.11, 7.22, 16.79], [1.27, 9.93, 16.8], [1.28, 9.02, 18.13], [5.11, 8.15, 18.1], [5.1, 7.05, 19.14], [1.27, 9.98, 19.35], [5.11, 14.25, 6.83], [1.28, 13.6, 6.61], [1.28, 12.63, 7.83], [5.11, 11.76, 7.85], [0.0, 10.83, 9.17], [1.28, 13.54, 9.15], [1.28, 12.64, 10.42], [0.0, 11.73, 10.42], [0.0, 14.44, 11.7], [1.28, 13.54, 11.7], [1.28, 12.64, 12.98], [0.0, 11.73, 12.98], [0.0, 10.83, 14.25], [1.28, 13.54, 14.25], [1.28, 12.64, 15.53], [0.0, 11.73, 15.53], [5.11, 10.83, 16.8], [1.28, 13.53, 16.8], [1.28, 12.63, 18.13], [-0.0, 11.75, 18.12], [-0.0, 10.65, 19.16], [1.28, 13.6, 19.34], [5.11, 17.86, 6.83], [1.28, 17.21, 6.61], [1.28, 16.24, 7.83], [5.11, 15.37, 7.85], [0.0, 14.44, 9.17], [1.28, 17.15, 9.15], [1.28, 16.25, 10.42], [0.0, 15.34, 10.42], [0.0, 18.05, 11.7], [1.28, 17.15, 11.7], [1.28, 16.25, 12.98], [0.0, 15.34, 12.98], [0.0, 14.44, 14.25], [1.28, 17.15, 14.25], [1.28, 16.25, 15.53], [0.0, 15.34, 15.53], [5.1, 14.43, 16.79], [1.28, 17.15, 16.79], [1.27, 16.24, 18.12], [5.1, 15.36, 18.1], [5.1, 14.27, 19.15], [1.27, 17.19, 19.33], [2.55, 3.42, 6.83], [3.83, 2.76, 6.61], [3.83, 1.8, 7.83], [2.55, 0.92, 7.85], [2.55, 18.05, 9.17], [3.83, 2.71, 9.15], [3.83, 1.81, 10.42], [2.55, 0.9, 10.42], [2.55, 3.61, 11.7], [3.83, 2.71, 11.7], [3.83, 1.81, 12.98], [2.55, 0.9, 12.98], [2.55, 0.0, 14.25], [3.83, 2.71, 14.25], [3.83, 1.81, 15.53], [2.55, 0.9, 15.53], [2.55, -0.0, 16.79], [3.83, 2.7, 16.8], [3.83, 1.8, 18.14], [2.55, 0.92, 18.12], [2.55, 17.87, 19.15], [3.82, 2.77, 19.36], [2.55, 7.03, 6.83], [3.83, 6.38, 6.61], [3.83, 5.41, 7.83], [2.55, 4.53, 7.85], [2.55, 3.61, 9.17], [3.83, 6.32, 9.15], [3.83, 5.42, 10.42], [2.55, 4.51, 10.42], [2.55, 7.22, 11.7], [3.83, 6.32, 11.7], [3.83, 5.42, 12.98], [2.55, 4.51, 12.98], [2.55, 3.61, 14.25], [3.83, 6.32, 14.25], [3.83, 5.42, 15.53], [2.55, 4.51, 15.53], [2.55, 3.6, 16.79], [3.83, 6.32, 16.8], [3.83, 5.41, 18.13], [2.56, 4.53, 18.11], [2.55, 3.44, 19.15], [3.83, 6.38, 19.34], [2.55, 10.64, 6.83], [3.83, 9.99, 6.61], [3.83, 9.02, 7.83], [2.55, 8.14, 7.85], [2.55, 7.22, 9.17], [3.83, 9.93, 9.15], [3.83, 9.03, 10.42], [2.55, 8.12, 10.42], [2.55, 10.83, 11.7], [3.83, 9.93, 11.7], [3.83, 9.03, 12.98], [2.55, 8.12, 12.98], [2.55, 7.22, 14.25], [3.83, 9.93, 14.25], [3.83, 9.03, 15.53], [2.55, 8.12, 15.53], [2.55, 7.22, 16.79], [3.83, 9.93, 16.8], [3.83, 9.02, 18.13], [2.55, 8.14, 18.11], [2.55, 7.05, 19.14], [3.83, 9.98, 19.35], [2.55, 14.25, 6.83], [3.83, 13.6, 6.61], [3.83, 12.63, 7.83], [2.55, 11.76, 7.85], [2.55, 10.83, 9.17], [3.83, 13.54, 9.15], [3.83, 12.64, 10.42], [2.55, 11.73, 10.42], [2.55, 14.44, 11.7], [3.83, 13.54, 11.7], [3.83, 12.64, 12.98], [2.55, 11.73, 12.98], [2.55, 10.83, 14.25], [3.83, 13.54, 14.25], [3.83, 12.64, 15.53], [2.55, 11.73, 15.53], [2.55, 10.83, 16.79], [3.82, 13.53, 16.8], [3.83, 12.62, 18.14], [2.55, 11.75, 18.11], [2.55, 10.65, 19.16], [3.83, 13.6, 19.35], [2.55, 17.86, 6.83], [3.83, 17.21, 6.61], [3.83, 16.24, 7.83], [2.55, 15.37, 7.85], [2.55, 14.44, 9.17], [3.83, 17.15, 9.15], [3.83, 16.25, 10.42], [2.55, 15.34, 10.42], [2.55, 18.05, 11.7], [3.83, 17.15, 11.7], [3.83, 16.25, 12.98], [2.55, 15.34, 12.98], [2.55, 14.44, 14.25], [3.83, 17.15, 14.25], [3.83, 16.25, 15.53], [2.55, 15.34, 15.53], [2.55, 14.44, 16.79], [3.83, 17.15, 16.8], [3.83, 16.24, 18.13], [2.55, 15.36, 18.1], [2.55, 14.27, 19.14], [3.83, 17.2, 19.35], [1.33, 9.28, 31.94], [3.85, 7.75, 31.93], [3.85, 10.8, 31.92], [1.33, 12.29, 32.19], [4.69, 12.29, 29.56], [2.12, 7.73, 29.57], [2.12, 10.82, 29.57], [4.65, 9.28, 29.55], [1.32, 9.28, 27.15], [3.82, 7.78, 27.14], [3.83, 10.77, 27.15], [1.3, 12.28, 27.15], [4.67, 12.28, 24.74], [2.12, 7.75, 24.74], [2.12, 10.77, 24.7], [4.66, 9.28, 24.67], [1.33, 9.22, 22.22], [3.83, 7.75, 22.33], [3.83, 10.81, 22.29], [1.3, 12.3, 22.22], [1.33, 3.26, 31.94], [3.85, 1.73, 31.93], [3.85, 4.78, 31.92], [1.33, 6.27, 32.19], [4.69, 6.27, 29.56], [2.12, 1.71, 29.57], [2.12, 4.81, 29.57], [4.65, 3.26, 29.55], [1.32, 3.26, 27.15], [3.82, 1.76, 27.14], [3.83, 4.76, 27.15], [1.3, 6.27, 27.15], [4.67, 6.27, 24.76], [2.13, 1.75, 24.72], [2.12, 4.81, 24.76], [4.64, 3.25, 24.67], [1.34, 3.29, 22.32], [3.84, 1.73, 22.22], [3.83, 4.79, 22.32], [1.29, 6.24, 22.21], [1.33, 15.29, 31.94], [3.85, 13.77, 31.93], [3.85, 16.82, 31.92], [1.33, 0.25, 32.19], [4.69, 0.25, 29.56], [2.12, 13.74, 29.57], [2.12, 16.84, 29.57], [4.65, 15.29, 29.55], [1.32, 15.29, 27.15], [3.82, 13.79, 27.14], [3.83, 16.79, 27.15], [1.3, 0.25, 27.15], [4.66, 0.25, 24.72], [2.12, 13.72, 24.73], [2.13, 16.84, 24.73], [4.62, 15.3, 24.68], [1.33, 15.3, 22.37], [3.84, 13.77, 22.28], [3.85, 16.8, 22.23], [1.31, 0.26, 22.3]], "largest_force_eV_per_A": 0.201}, "notes_on_the_results": {"known_limit": "Against measurements of liquid metals on crystals with a gap, this method's works of separation did worse than predicting no change. They are those of ideal, clean faces, and can be many times the measured ones, above all on diamond, SiC and nitrides. Our DFT code often warns that a k-mesh, which is shifted off Γ, lacks the crystal's symmetry. For 107 bulk crystals with that warning, the HSE06 gaps were within 0.1 eV of VASP's. Its effect on the slabs is untested. "}, "run_times": ["structure search with the learned potential PET-MAD and D3 (280 atoms): 1,487 s on 16 vCPUs (AMD EPYC).", "r²SCAN+rVV10 potentials and edges of a bulk crystal in our DFT code (2 atoms): 5 s on 16 vCPUs (AMD EPYC).", "HSE06 band edges of a bulk crystal in our DFT code (2 atoms): 6 s on 16 vCPUs (AMD EPYC).", "r²SCAN+rVV10 relaxation of a slab in our DFT code, 3 runs (60 to 280 atoms): 91 to 2,467 s each on 16 vCPUs (AMD EPYC).", "r²SCAN+rVV10 single point of a slab in our DFT code, 3 runs (60 to 280 atoms): 95 to 374 s each on 16 vCPUs (AMD EPYC)."]}